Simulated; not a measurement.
{"series": "Ordered monolayers: R = benzyl; bare GaN(10-10); 4.06 molecules per nm²", "what_changes": "the head", "about": "These values are gathered from the members' own records, and the series may have further members that aren't given here. A pair of members is compared in the methods that have both. The methods disagree on it if two put it in opposite orders, each by more than any stated margin, and it's otherwise too close to tell if one is within that margin. Signs are counted likewise. A percentage is null where the mean size is within the margin. Agreement between methods doesn't show that they're right.", "quantities": [{"quantity": "the energy of the equation, per molecule, in eV", "methods_and_checks": ["Plane-wave PAW DFT in VASP 6.6.1, at 0 K with no vibrations. rev-vdW-DF2 relaxed the structures, and r²SCAN+rVV10, optB88-vdW and BEEF-vdW are single points on those. These calculations missed our marks against measured monolayers, as their changes of work function are off by 69 to 87%, mostly too negative, and their energies are unchecked. A second, harder search of 55 random layers found a packing over 0.1 eV lower for 3 of them, by up to 0.3 eV (16%). It moved their changes of work function, which depend strongly on the packing, by about 0.14 eV (12%) on average, and by up to 1.6 eV."], "members": [{"member": "R–COOH → RCOO* + H*", "rev-vdW-DF2": -3.49, "r²SCAN+rVV10": -3.8, "optB88-vdW": -3.79, "BEEF-vdW": -3.17}, {"member": "R–PO(OH)₂ → RPO₃H* + H*", "note": "Protons moved as it relaxed. In each cell the molecules have given 3 to the face, where by the equation they give 2. The values are of the relaxed structure.", "rev-vdW-DF2": -4.58, "r²SCAN+rVV10": -4.95, "optB88-vdW": -4.91, "BEEF-vdW": -4.16}, {"member": "R–SH → RS* + H*", "rev-vdW-DF2": -3.07, "r²SCAN+rVV10": -3.3, "optB88-vdW": -3.3, "BEEF-vdW": -2.73}], "agreement": {"margin": 0.1, "all methods": {"on_each_member's_sign": {"agree": 3, "disagree": 0}, "on_each_pair's_order": {"agree": 3, "disagree": 0}}, "r²SCAN+rVV10 against rev-vdW-DF2": {"on_each_member's_sign": {"agree": 3, "disagree": 0}, "on_each_pair's_order": {"agree": 3, "disagree": 0}, "mean_difference": -0.303, "mean_absolute_difference_as_percent_of_the_mean_size": 8.2, "mean_absolute_difference_in_changes_between_members_as_percent_of_their_mean_size": 9.3}, "optB88-vdW against rev-vdW-DF2": {"on_each_member's_sign": {"agree": 3, "disagree": 0}, "on_each_pair's_order": {"agree": 3, "disagree": 0}, "mean_difference": -0.287, "mean_absolute_difference_as_percent_of_the_mean_size": 7.7, "mean_absolute_difference_in_changes_between_members_as_percent_of_their_mean_size": 6.6}, "BEEF-vdW against rev-vdW-DF2": {"on_each_member's_sign": {"agree": 3, "disagree": 0}, "on_each_pair's_order": {"agree": 3, "disagree": 0}, "mean_difference": 0.36, "mean_absolute_difference_as_percent_of_the_mean_size": 9.7, "mean_absolute_difference_in_changes_between_members_as_percent_of_their_mean_size": 6.6}}}, {"quantity": "the change of work function, in eV", "methods_and_checks": ["Plane-wave PAW DFT in VASP 6.6.1, at 0 K with no vibrations. rev-vdW-DF2 relaxed the structures, and r²SCAN+rVV10, optB88-vdW and BEEF-vdW are single points on those. These calculations missed our marks against measured monolayers, as their changes of work function are off by 69 to 87%, mostly too negative, and their energies are unchecked. A second, harder search of 55 random layers found a packing over 0.1 eV lower for 3 of them, by up to 0.3 eV (16%). It moved their changes of work function, which depend strongly on the packing, by about 0.14 eV (12%) on average, and by up to 1.6 eV."], "members": [{"member": "R–COOH → RCOO* + H*", "rev-vdW-DF2": -0.81, "r²SCAN+rVV10": -0.76, "optB88-vdW": -0.79, "BEEF-vdW": -0.67}, {"member": "R–PO(OH)₂ → RPO₃H* + H*", "note": "Protons moved as it relaxed. In each cell the molecules have given 3 to the face, where by the equation they give 2. The values are of the relaxed structure.", "rev-vdW-DF2": 0.6, "r²SCAN+rVV10": 0.73, "optB88-vdW": 0.62, "BEEF-vdW": 0.79}, {"member": "R–SH → RS* + H*", "rev-vdW-DF2": -0.91, "r²SCAN+rVV10": -0.85, "optB88-vdW": -0.89, "BEEF-vdW": -0.77}], "agreement": {"margin": 0.3, "all methods": {"on_each_member's_sign": {"agree": 3, "disagree": 0}, "on_each_pair's_order": {"agree": 2, "disagree": 0, "too_close_to_tell": 1}}, "r²SCAN+rVV10 against rev-vdW-DF2": {"on_each_member's_sign": {"agree": 3, "disagree": 0}, "on_each_pair's_order": {"agree": 2, "disagree": 0, "too_close_to_tell": 1}, "mean_difference": 0.08, "mean_absolute_difference_as_percent_of_the_mean_size": 10.3, "mean_absolute_difference_in_changes_between_members_as_percent_of_their_mean_size": 5.3}, "optB88-vdW against rev-vdW-DF2": {"on_each_member's_sign": {"agree": 3, "disagree": 0}, "on_each_pair's_order": {"agree": 2, "disagree": 0, "too_close_to_tell": 1}, "mean_difference": 0.02, "mean_absolute_difference_as_percent_of_the_mean_size": 2.6, "mean_absolute_difference_in_changes_between_members_as_percent_of_their_mean_size": 0.0}, "BEEF-vdW against rev-vdW-DF2": {"on_each_member's_sign": {"agree": 3, "disagree": 0}, "on_each_pair's_order": {"agree": 2, "disagree": 0, "too_close_to_tell": 1}, "mean_difference": 0.157, "mean_absolute_difference_as_percent_of_the_mean_size": 20.3, "mean_absolute_difference_in_changes_between_members_as_percent_of_their_mean_size": 3.3}}}]}